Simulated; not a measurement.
{"material": "Pnma PtGe(001) on I-42m Cu₂CdSiTe₄(103)", "family": "metals on semiconductors and insulators", "design": {"substrate": "Cu2CdSiTe4", "film": "PtGe", "fit": 1}, "method": "One abrupt interface between two stoichiometric slabs in vacuum, at 0 K, with the film strained to the substrate. Indices are on the axes of each space group's standard setting. Each crystal was relaxed beforehand in r²SCAN+rVV10 in VASP. The learned potential PET-MAD ranked its faces and endings, and with D3 chose the arrangement, and but for magnetic metals and some other magnets set the film's thinning and inner displacements and each slab's far face, which DFT holds as they are. r²SCAN+rVV10 in our DFT code (PAW, 480 eV, dipole correction) relaxed up to 6 Å on each side of the interface, and the same atoms of each slab alone, for up to three pairs of endings. The values are those of the pair with the highest work of separation less the cost of its two cuts, which is the potential's less what the bare slabs gain in DFT. Band edges are those of the unstrained bulk crystals in HSE06, plus any spin–orbit shift from r²SCAN in VASP, lined up by the atoms' potentials in each slab's middle, and followed to the interface along any field there.", "check_against_measurements": {"summary": "The barriers were compared with published measurements on 249 pairs, whatever face was measured and with a pair's two barriers related by its measured gap, and were 0.45 eV off for electrons and 0.53 for holes (root mean square), with the largest misses on wide gaps. Their differences between two substrates under one metal beat predicting none, though for electrons only narrowly without the gaps of over 5 eV, but those between two metals on one substrate didn't: they were 0.44 eV off against 0.38, though 70% of those measured at 0.2 eV or more had the right sign. The works were compared with those of 62 pairs, mostly from liquid drops on ceramics or glass and then raised by 28% (the median by which the solid metals' calculated surface energies exceed their liquids' measured surface tensions), and were 0.76 J/m² too high on average, most of all on nitrides, SiC and diamond, and their differences were worse than predicting none (1.04 against 0.54 J/m²). The dipole is unchecked. Where two metals' barriers were calculated to differ by 0.65 eV or more, the measured difference was typically a third of that, so a ranking of metals is the calculation's, and may not hold in real contacts. The 25 electron barriers that were calculated at 0.6 eV or less, with 1.5 eV or more for holes, were 0.5 eV too low on average. About a fifth of the library was added after this comparison: most of its magnets, ordered alloys and semimetals, every crystal of over 24 atoms, and those with Pr, Nd or a noble gas. Eleven electron barriers with those metals, seven of them Cr's, were then 0.77 eV off, or 0.43 without Cr on BN, which was 2.2 eV too low. Three more were stopped unfinished.", "properties": {"electron barrier": {"bar": "missed, with an error in a change of substrate of 0.63 eV, against a bar of 0.40 and 1.31 for predicting no change", "least_change_taken_as_resolved": "0.65 eV"}, "hole barrier": {"bar": "missed, with an error in a change of substrate of 0.80 eV, against a bar of 0.40 and 1.71 for predicting no change", "least_change_taken_as_resolved": "0.8 eV"}}, "failed": {"a barrier's change between two metals on one substrate": "an error of 0.44 eV, against a bar of 0.40 and 0.38 for predicting no change", "work of separation": "an error in a change of 1.04 J/m², against a bar of 0.45 and 0.54 for predicting no change"}}, "known_limit": "Against measurements of liquid metals on crystals with a gap, this method's works of separation did worse than predicting no change. They are those of ideal, clean faces, and can be many times the measured ones, above all on diamond, SiC and nitrides. Our DFT code often warns that a k-mesh, which is shifted off Γ, lacks the crystal's symmetry. For 107 bulk crystals with that warning, the HSE06 gaps were within 0.1 eV of VASP's. Its effect on the slabs is untested.", "warnings": ["Nothing tests how far the two crystals would react in time, or whether this interface could be grown. Other faces, endings or oxygen contents can give very different values."], "caution": "Some of these results are doubtful; see the notes after them.", "substrate": {"formula": "Cu2CdSiTe4", "space_group": "I-42m", "lattice_lengths_A": [6.119, 6.119, 11.788], "face": "(103)", "cells_in_the_ending": 1, "outer_planes_before_relaxing": "Te, Si at 0.6 Å, CuTe at 1.3 Å, Te at 1.8 Å", "on_the_relaxed_bare_face": "each element's outermost atom lies at a depth of 0.0 Å for Te, 1.1 Å for Si, 2.0 Å for Cu and 2.1 Å for Cd", "hse06_gap_eV": 1.14, "r2scan_rvv10_gap_without_spin_orbit_coupling_eV": 0.75, "spin_orbit_coupling_included": true, "bare_ionisation_energy_eV": 5.13, "bare_electron_affinity_eV": 3.99}, "film": {"formula": "PtGe", "space_group": "Pnma", "lattice_lengths_A": [5.757, 3.713, 6.092], "face": "(001)", "cells_in_the_ending": 1, "outer_planes_before_relaxing": "Ge, Pt at 0.6 Å, Pt at 1.3 Å, Ge at 2.0 Å", "on_the_relaxed_bare_face": "each element's outermost atom lies at a depth of 0.0 Å for Ge and 0.9 Å for Pt", "note": "The lattice lengths are the unstrained crystal's, and the bare levels the strained film's.", "bare_work_function_eV": 4.75}, "fit": "6 cells of PtGe(001) on 2 of Cu₂CdSiTe₄(103), with [010] along [3-1-1], in 133.5 Å² and 208 atoms; the film is strained by +4.1% and +0.0% in the plane and −2.1% along its normal", "values": {"electron_barrier_eV": 0.78, "hole_barrier_eV": 0.36, "work_of_separation_J_per_m2": 1.08, "shortest_distance_across_A": 2.39, "interface_dipole_eV": -0.01}, "standard_errors": {"electron_barrier_eV": 0.07, "hole_barrier_eV": 0.07, "interface_dipole_eV": 0.12}, "definitions": {"electron_barrier_eV": "The substrate's conduction edge less the Fermi level.", "hole_barrier_eV": "The Fermi level less the substrate's valence edge.", "work_of_separation_J_per_m2": "The energy to part the interface into two relaxed slabs, with the film still strained.", "shortest_distance_across_A": "The shortest distance between an atom of the substrate and one of the film.", "interface_dipole_eV": "How far joining raises the film's levels against the substrate's, from where a common vacuum level puts them.", "standard_errors": "Rough allowances for tied endings, a field in a slab, charge in r²SCAN's bands or a semimetal's gap on the k-mesh. They aren't statistical, and leave out the method's own error."}, "search": ["the learned potential PET-MAD, with D3's dispersion, relaxed 32 placings of 2 pairs of endings, and has a work of separation of 1.08 J/m² for this one", "Cu₂CdSiTe₄ ends, before relaxing and in one cell of its face, in Te, Si at 0.6 Å, CuTe at 1.3 Å, Te at 1.8 Å", "PtGe ends, before relaxing and in one cell of its face, in Ge, Pt at 0.6 Å, Pt at 1.3 Å, Ge at 2.0 Å"], "other_endings": ["in the same DFT with Cu₂CdSiTe₄ ending in Cu, Te at 0.4 Å, Cd at 0.8 Å, Te at 1.3 Å, which ranks 0.01 J/m² behind: electron barrier 0.64 eV, hole barrier 0.50 eV, dipole +0.23 eV and work of separation 1.07 J/m², with a bare ionisation energy of 5.03 eV for Cu₂CdSiTe₄ and Ge–Cu nearest across (its joined cell's furthest atom, of Cu, moved 0.83 Å; less sure, for a rearranged bare slab)", "another pair of endings ties with the first, in this ranking or in the potential's alone, so its values could have come first"], "bonding": "shortest distance across 2.39 Å (Ge–Cu, the film's atom first); contacts within 1.17 times their covalent radii and 0.7 Å of both atoms' shortest: Ge–Cu 1.5 per nm² at 2.39–2.46 Å, Pt–Si 1.5 per nm² at 2.42–2.60 Å, Ge–Si 1.5 per nm² at 2.45–2.48 Å, Pt–Te 3.7 per nm² at 2.62–2.79 Å, Ge–Te 0.7 per nm² at 2.71 Å, Ge–Cd 0.7 per nm² at 3.08 Å", "structure": {"cell_A": [[3.06, 10.908, 0.0], [-12.239, 0.0, 0.0], [0.0, 0.0, 48.0]], "symbols": "Cu Te Cd Te Cu Te Si Te Cu Te Cd Te Cu Te Si Te Cu Te Cd Te Cu Te Si Te Cu Te Cd Te Cu Te Si Te Cu Te Cd Te Cu Te Si Te Cu Te Cd Te Cu Te Si Te Cu Te Cd Te Cu Te Si Te Cu Te Cd Te Cu Te Si Te Cu Te Cd Te Cu Te Si Te Cu Te Cd Te Cu Te Si Te Cu Te Cd Te Cu Te Si Te Cu Te Cd Te Cu Te Si Te Cu Te Cd Te Cu Te Si Te Cu Te Cd Te Cu Te Si Te Ge Pt Pt Ge Ge Pt Pt Ge Ge Pt Pt Ge Ge Pt Pt Ge Ge Pt Pt Ge Ge Pt Pt Ge Ge Pt Pt Ge Ge Pt Pt Ge Ge Pt Pt Ge Ge Pt Pt Ge Ge Pt Pt Ge Ge Pt Pt Ge Ge Pt Pt Ge Ge Pt Pt Ge Ge Pt Pt Ge Ge Pt Pt Ge Ge Pt Pt Ge Ge Pt Pt Ge Ge Pt Pt Ge Ge Pt Pt Ge Ge Pt Pt Ge Ge Pt Pt Ge Ge Pt Pt Ge Ge Pt Pt Ge", "substrate_atoms": 112, "positions_from_the_learned_potential_A": [[-2.96, 0.31, 7.75], [-4.26, 9.74, 6.96], [-5.51, 7.43, 8.09], [-4.04, 5.23, 7.37], [-5.64, 4.1, 8.83], [-4.92, 1.51, 8.53], [-2.99, 10.19, 9.09], [-7.8, 8.06, 9.65], [-3.34, 5.99, 9.7], [-1.49, 4.17, 10.34], [-3.06, 1.82, 10.69], [-4.46, 10.47, 11.17], [-6.14, 8.55, 11.53], [-4.71, 6.44, 11.83], [-6.12, 4.4, 12.38], [-4.71, 2.36, 12.96], [-6.12, 0.24, 13.21], [-7.52, 9.23, 13.59], [-3.06, 6.98, 14.04], [-1.4, 4.73, 14.48], [-3.06, 2.81, 14.86], [-1.65, 0.69, 15.11], [-6.12, 9.55, 15.69], [-4.71, 7.51, 16.27], [-6.12, 5.39, 16.52], [-4.46, 3.47, 16.9], [-6.12, 1.22, 17.34], [-7.52, 9.88, 17.79], [-3.06, 7.96, 18.17], [-1.65, 5.84, 18.42], [-3.06, 3.79, 19.0], [-1.65, 1.75, 19.58], [-6.12, 10.54, 19.82], [-4.46, 8.62, 20.2], [-6.12, 6.37, 20.65], [-4.46, 4.12, 21.09], [-6.12, 2.2, 21.48], [-4.71, 0.08, 21.72], [-3.06, 8.94, 22.3], [-7.77, 6.9, 22.88], [-3.06, 4.78, 23.13], [-1.4, 2.86, 23.51], [-3.15, 0.7, 24.01], [-4.41, 9.29, 24.44], [-6.05, 7.33, 24.73], [-4.66, 5.22, 25.06], [-6.12, 3.19, 25.65], [-4.71, 1.17, 26.32], [-3.04, 9.9, 26.54], [-7.8, 8.06, 26.46], [-2.86, 6.02, 27.35], [-1.26, 3.71, 27.76], [-3.07, 1.96, 28.18], [-4.77, 10.06, 28.46], [-6.58, 8.26, 28.61], [-5.45, 6.02, 28.61], [-9.07, 0.31, 7.75], [1.86, 9.74, 6.96], [0.61, 7.43, 8.09], [-10.16, 5.23, 7.37], [0.48, 4.1, 8.83], [-11.03, 1.51, 8.53], [-9.11, 10.19, 9.09], [-1.68, 8.06, 9.65], [-9.46, 5.99, 9.7], [-7.61, 4.17, 10.34], [-9.18, 1.82, 10.69], [1.65, 10.47, 11.17], [-0.02, 8.55, 11.53], [1.41, 6.44, 11.83], [-0.0, 4.4, 12.38], [-10.83, 2.36, 12.96], [-0.0, 0.24, 13.21], [-1.4, 9.23, 13.59], [-9.18, 6.98, 14.04], [-7.52, 4.73, 14.48], [-9.18, 2.81, 14.86], [-7.77, 0.69, 15.11], [-0.0, 9.55, 15.69], [1.4, 7.51, 16.27], [-0.0, 5.39, 16.52], [-10.58, 3.47, 16.9], [-0.0, 1.22, 17.34], [-1.4, 9.88, 17.79], [-9.18, 7.96, 18.17], [-7.77, 5.84, 18.42], [-9.18, 3.79, 19.0], [-7.77, 1.75, 19.58], [-0.0, 10.54, 19.82], [1.65, 8.62, 20.2], [-0.0, 6.37, 20.65], [-10.58, 4.12, 21.09], [-0.0, 2.2, 21.48], [-10.83, 0.08, 21.72], [-9.18, 8.94, 22.3], [-1.65, 6.9, 22.88], [-9.18, 4.78, 23.13], [-7.52, 2.86, 23.51], [-9.16, 0.6, 23.94], [1.55, 9.34, 24.32], [-0.02, 7.4, 24.82], [1.34, 5.24, 24.94], [-0.04, 3.22, 25.62], [-10.85, 1.17, 26.14], [-9.37, 10.09, 26.39], [-1.15, 8.23, 27.0], [-8.94, 5.53, 26.93], [-7.53, 3.26, 27.81], [-9.17, 1.3, 28.07], [1.58, 10.84, 28.46], [-0.07, 8.99, 29.28], [1.39, 5.75, 29.07], [-1.98, 0.69, 41.04], [-5.48, 3.78, 40.39], [-2.59, 2.88, 39.85], [-4.8, 1.61, 39.34], [-0.87, 2.29, 38.14], [-3.11, 1.07, 37.55], [-0.3, 0.14, 36.89], [-3.63, 3.2, 36.27], [-2.05, 0.68, 35.2], [-5.39, 3.76, 34.63], [-2.55, 2.81, 33.95], [-4.82, 1.63, 33.35], [-0.8, 2.34, 32.11], [-3.09, 1.03, 31.72], [-0.23, 0.23, 30.89], [-3.63, 3.1, 30.26], [-5.55, 9.78, 41.04], [0.13, 1.96, 40.39], [-9.22, 1.06, 39.85], [-8.37, 10.7, 39.34], [-7.5, 0.47, 38.14], [-6.68, 10.16, 37.55], [-3.87, 9.23, 36.89], [-10.26, 1.38, 36.27], [-5.63, 9.78, 35.2], [0.22, 1.99, 34.58], [-9.25, 0.99, 33.95], [-8.49, 10.8, 33.24], [-7.53, 0.53, 32.19], [-6.73, 10.11, 31.72], [-3.82, 9.42, 30.97], [-10.26, 1.28, 30.19], [-0.96, 4.33, 41.04], [-4.46, 7.41, 40.39], [-1.57, 6.52, 39.85], [-3.78, 5.24, 39.34], [0.15, 5.92, 38.14], [-2.09, 4.71, 37.55], [0.72, 3.77, 36.89], [-2.61, 6.83, 36.27], [-1.01, 4.35, 35.19], [-4.36, 7.44, 34.6], [-1.6, 6.45, 33.92], [-3.81, 5.25, 33.35], [0.11, 6.06, 32.15], [-2.11, 4.54, 31.64], [0.77, 3.94, 31.06], [-2.52, 6.56, 30.21], [-7.59, 2.51, 41.04], [1.15, 5.59, 40.39], [-8.2, 4.7, 39.85], [-10.41, 3.42, 39.34], [-6.48, 4.11, 38.14], [-8.72, 2.89, 37.55], [-5.91, 1.95, 36.89], [-9.24, 5.02, 36.27], [-7.67, 2.48, 35.22], [1.28, 5.65, 34.52], [-8.2, 4.54, 33.94], [-10.47, 3.46, 33.28], [-6.41, 4.05, 32.25], [-8.79, 2.68, 31.63], [-5.81, 1.98, 31.07], [-8.68, 4.76, 30.34], [0.06, 7.96, 41.04], [-6.5, 0.14, 40.39], [-0.55, 10.15, 39.85], [-2.76, 8.88, 39.34], [1.17, 9.56, 38.14], [-1.07, 8.35, 37.55], [1.74, 7.41, 36.89], [-1.59, 10.47, 36.27], [-0.0, 7.97, 35.18], [-6.42, 0.15, 34.58], [-0.59, 10.06, 33.92], [-2.85, 8.91, 33.24], [1.19, 9.74, 32.23], [-1.19, 8.21, 31.51], [1.55, 7.86, 30.75], [-1.65, 10.58, 30.32], [-6.57, 6.15, 41.04], [2.17, 9.23, 40.39], [-7.18, 8.33, 39.85], [-9.39, 7.06, 39.34], [-5.46, 7.74, 38.14], [-7.7, 6.53, 37.55], [-4.89, 5.59, 36.89], [-8.22, 8.65, 36.27], [-6.65, 6.13, 35.19], [2.29, 9.24, 34.56], [-7.15, 8.24, 33.94], [-9.52, 7.17, 33.1], [-5.39, 7.81, 32.15], [-7.58, 6.4, 31.82], [-4.77, 5.59, 31.11], [-8.16, 8.46, 30.47]], "relaxed_positions_A": [[-2.96, 0.31, 7.75], [-4.26, 9.74, 6.96], [-5.51, 7.43, 8.09], [-4.04, 5.23, 7.37], [-5.64, 4.1, 8.83], [-4.92, 1.51, 8.53], [-2.99, 10.19, 9.09], [-7.8, 8.06, 9.65], [-3.34, 5.99, 9.7], [-1.49, 4.17, 10.34], [-3.06, 1.82, 10.69], [-4.46, 10.47, 11.17], [-6.14, 8.55, 11.53], [-4.71, 6.44, 11.83], [-6.12, 4.4, 12.38], [-4.71, 2.36, 12.96], [-6.12, 0.24, 13.21], [-7.52, 9.23, 13.59], [-3.06, 6.98, 14.04], [-1.4, 4.73, 14.48], [-3.06, 2.81, 14.86], [-1.65, 0.69, 15.11], [-6.12, 9.55, 15.69], [-4.71, 7.51, 16.27], [-6.12, 5.39, 16.52], [-4.46, 3.47, 16.9], [-6.12, 1.22, 17.34], [-7.52, 9.88, 17.79], [-3.06, 7.96, 18.17], [-1.65, 5.84, 18.42], [-3.06, 3.79, 19.0], [-1.65, 1.75, 19.58], [-6.12, 10.54, 19.82], [-4.46, 8.62, 20.2], [-6.12, 6.37, 20.65], [-4.46, 4.12, 21.09], [-6.12, 2.2, 21.48], [-4.71, 0.08, 21.72], [-3.06, 8.94, 22.3], [-7.77, 6.9, 22.88], [-3.06, 4.78, 23.13], [-1.4, 2.86, 23.51], [-3.14, 0.69, 23.99], [-4.42, 9.27, 24.46], [-6.07, 7.34, 24.73], [-4.67, 5.22, 25.05], [-6.11, 3.16, 25.64], [-4.68, 1.16, 26.31], [-3.01, 9.89, 26.54], [-7.8, 8.02, 26.49], [-2.82, 5.99, 27.28], [-1.23, 3.67, 27.73], [-3.04, 1.95, 28.13], [-4.76, 10.04, 28.46], [-6.56, 8.25, 28.63], [-5.35, 6.03, 28.64], [-9.07, 0.31, 7.75], [1.86, 9.74, 6.96], [0.61, 7.43, 8.09], [-10.16, 5.23, 7.37], [0.48, 4.1, 8.83], [-11.03, 1.51, 8.53], [-9.11, 10.19, 9.09], [-1.68, 8.06, 9.65], [-9.46, 5.99, 9.7], [-7.61, 4.17, 10.34], [-9.18, 1.82, 10.69], [1.65, 10.47, 11.17], [-0.02, 8.55, 11.53], [1.41, 6.44, 11.83], [0.0, 4.4, 12.38], [-10.83, 2.36, 12.96], [0.0, 0.24, 13.21], [-1.4, 9.23, 13.59], [-9.18, 6.98, 14.04], [-7.52, 4.73, 14.48], [-9.18, 2.81, 14.86], [-7.77, 0.69, 15.11], [0.0, 9.55, 15.69], [1.4, 7.51, 16.27], [0.0, 5.39, 16.52], [-10.58, 3.47, 16.9], [0.0, 1.22, 17.34], [-1.4, 9.88, 17.79], [-9.18, 7.96, 18.17], [-7.77, 5.84, 18.42], [-9.18, 3.79, 19.0], [-7.77, 1.75, 19.58], [0.0, 10.54, 19.82], [1.65, 8.62, 20.2], [0.0, 6.37, 20.65], [-10.58, 4.12, 21.09], [0.0, 2.2, 21.48], [-10.83, 0.08, 21.72], [-9.18, 8.94, 22.3], [-1.65, 6.9, 22.88], [-9.18, 4.78, 23.13], [-7.52, 2.86, 23.51], [-9.14, 0.59, 23.93], [1.56, 9.33, 24.34], [-0.02, 7.38, 24.82], [1.38, 5.23, 24.96], [-0.01, 3.2, 25.59], [-10.83, 1.13, 26.13], [-9.37, 10.07, 26.4], [-1.13, 8.23, 27.04], [-8.94, 5.48, 27.01], [-7.46, 3.24, 27.81], [-9.14, 1.3, 28.05], [1.58, 10.81, 28.47], [-0.07, 8.99, 29.34], [1.29, 5.79, 29.06], [-2.0, 0.73, 41.08], [-5.5, 3.81, 40.43], [-2.62, 2.92, 39.89], [-4.83, 1.64, 39.38], [-0.89, 2.32, 38.18], [-3.14, 1.11, 37.59], [-0.33, 0.17, 36.94], [-3.66, 3.23, 36.32], [-2.06, 0.69, 35.24], [-5.37, 3.81, 34.66], [-2.52, 2.78, 33.96], [-4.85, 1.69, 33.41], [-0.84, 2.29, 32.03], [-3.19, 1.02, 31.76], [-0.12, 0.13, 30.89], [-3.66, 3.06, 30.23], [-5.57, 9.82, 41.08], [0.11, 1.99, 40.43], [-9.25, 1.1, 39.89], [-8.39, 10.73, 39.38], [-7.52, 0.51, 38.18], [-6.71, 10.2, 37.59], [-3.9, 9.26, 36.94], [-10.29, 1.41, 36.32], [-5.63, 9.8, 35.23], [0.23, 1.99, 34.6], [-9.23, 1.01, 34.0], [-8.45, 10.8, 33.29], [-7.55, 0.56, 32.21], [-6.69, 10.1, 31.76], [-3.87, 9.45, 31.0], [-10.17, 1.21, 30.21], [-0.98, 4.36, 41.08], [-4.48, 7.45, 40.43], [-1.6, 6.55, 39.89], [-3.81, 5.28, 39.38], [0.13, 5.96, 38.18], [-2.12, 4.75, 37.59], [0.69, 3.81, 36.94], [-2.64, 6.87, 36.32], [-1.02, 4.34, 35.21], [-4.36, 7.46, 34.62], [-1.59, 6.45, 33.94], [-3.78, 5.25, 33.37], [0.12, 6.1, 32.18], [-2.14, 4.48, 31.6], [0.77, 3.99, 31.13], [-2.49, 6.56, 30.29], [-7.61, 2.55, 41.08], [1.13, 5.63, 40.43], [-8.23, 4.73, 39.89], [-10.43, 3.46, 39.38], [-6.5, 4.14, 38.18], [-8.75, 2.93, 37.59], [-5.94, 1.99, 36.94], [-9.27, 5.05, 36.32], [-7.68, 2.53, 35.25], [1.26, 5.64, 34.6], [-8.21, 4.6, 33.98], [-10.47, 3.47, 33.33], [-6.45, 4.17, 32.26], [-8.81, 2.71, 31.64], [-5.88, 2.07, 31.16], [-8.8, 4.81, 30.4], [0.04, 8.0, 41.08], [-6.52, 0.18, 40.43], [-0.58, 10.19, 39.89], [-2.79, 8.91, 39.38], [1.15, 9.6, 38.18], [-1.1, 8.38, 37.59], [1.71, 7.44, 36.94], [-1.62, 10.5, 36.32], [-0.01, 7.96, 35.23], [-6.41, 0.17, 34.6], [-0.59, 10.04, 33.97], [-2.87, 8.95, 33.27], [1.17, 9.79, 32.24], [-1.2, 8.27, 31.57], [1.55, 7.87, 30.75], [-1.69, 10.58, 30.33], [-6.59, 6.18, 41.08], [2.15, 9.27, 40.43], [-7.21, 8.37, 39.89], [-9.41, 7.1, 39.38], [-5.48, 7.78, 38.18], [-7.73, 6.56, 37.59], [-4.92, 5.63, 36.94], [-8.25, 8.69, 36.32], [-6.65, 6.15, 35.23], [2.27, 9.28, 34.58], [-7.16, 8.26, 34.0], [-9.54, 7.16, 33.21], [-5.43, 7.81, 32.18], [-7.67, 6.46, 31.82], [-4.74, 5.65, 31.16], [-8.17, 8.53, 30.46]], "largest_force_eV_per_A": 0.069}, "notes_on_the_results": {"warnings": ["The crystals have begun to react or mix, and the values include that. These atoms have lost at least half of their shortest bonds to their own crystal, and are bonded to the other: 1 Te of Cu₂CdSiTe₄ (from Si to Pt)."]}, "run_times": ["structure search with the learned potential PET-MAD and D3 (208 atoms): 623 s on 16 vCPUs (AMD EPYC).", "r²SCAN+rVV10 potentials and edges of a bulk crystal in our DFT code (8 atoms): 8 s on 16 vCPUs (AMD EPYC).", "HSE06 band edges of a bulk crystal in our DFT code (8 atoms): 15 s on 16 vCPUs (AMD EPYC).", "r²SCAN+rVV10 relaxation of a slab in our DFT code, 5 runs (96 to 208 atoms): 153 to 1,784 s each on 16 vCPUs (AMD EPYC, Intel Xeon).", "r²SCAN+rVV10 single point of a slab in our DFT code, 2 runs (208 atoms): 692 to 774 s each on 60 vCPUs (AMD EPYC, Intel Xeon).", "r²SCAN+rVV10 single point of a slab in our DFT code, 3 runs (96 to 112 atoms): 176 to 1,049 s each on 16 vCPUs (Intel Xeon)."]}